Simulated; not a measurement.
{"property": "cleavage with guests", "host": "Rh", "host_structure": "fcc", "plane": "(1 1 1)", "guest": "O between sites", "coverage": "4.0 per nm², which is 1 in 4 of the plane's own cells", "series": ["The cleavage of fcc Rh on (1 1 1), with guests between sites, 1 in 4 cells", "The cleavage of fcc Rh on (1 1 1), with O between sites"], "definition": "The guests lie in an ordered sheet at the cut. The work of separation is the energy to part the crystal at a cut, per unit area, and so is the sum of the two new faces' energies. The rigid one moves the two sides apart with no atom relaxed, and the traction is its slope with the opening. The relaxed work's change for each guest is the guest's energy on the new face less that in the crystal, which is the segregation energy in Rice and Wang's theory of embrittlement. A negative one weakens the crystal. The number of guests is fixed, as in a fast fracture, and every cell is neutral. The relaxed work takes them from their lowest form in the crystal to their lowest on a face, and the rigid one parts the crystal as it has relaxed around them. The rigid values are those of one cut. The cut one layer further along, or one that leaves the guests on the other half, can be weaker. Other defects of the same atoms in the crystal, such as a guest on a host atom's site, with that atom pushed out, weren't searched, and may be lower. The z axis is the plane's normal, so a slab's upper face is (1 1 1).", "method": "r²SCAN in VASP 6.6.1 (a patched build), on 28 sites that are 15.4 Å thick, in a cell of 5.37 × 5.37 Å at 60°, with about 12.5 Å of vacuum once they're apart. The learned potential PET-MAD ranked the plane's cuts, of which r²SCAN's lowest was taken, and searched the clean faces for a reconstruction in this cell. It then relaxed the guest from a grid over the faces and from just under them, and from the crystal's empty spheres near the cut, in 135 relaxations. r²SCAN relaxed the lowest forms, and every value and structure here is DFT's. In the crystal the plane's lattice and the cell's lean were held, and its height relaxed on the coarser mesh, so the traction at no opening isn't quite zero. The guest was given no moment of its own in its relaxations. In the guest's relaxations, the host's own atoms were given moments only on a face whose clean form has some. Proposed forms in which a layer peels off, or a whole dense plane of a clean face slides onto other sites, were left out, since in a metastable crystal they begin another phase. The slab's middle, with 4 of its atoms, was held as in the crystal. The rest was relaxed on 25 k-points, and the energy is on 75 k-points, with Methfessel–Paxton smearing of 0.16 eV and, where its faces differ, a dipole correction. A relaxation had that only if the slab has a gap and its two vacuum levels differ by over 1 eV. The closed cell has the same points in the plane, and its cut was opened by lengthening its third vector, with fewer points along that as it opens, which can move the curve's tail by up to 3% of the work. All values are from plane waves to 600 eV and the PAW datasets Rh_sv_GW and O_GW_new. Stresses were corrected for the basis's Pulay stress. Moments, parallel on each face, were tried on any d elements among the atoms that lose bonds. A magnetic state is given if it's over 4 meV lower, so where moments are just setting in, a traction can be too high by a few per cent of the peak. PBEsol, RPBE and r²SCAN+rVV10 repeated the key energies, and the traction at r²SCAN's peak, as single points on its structures, strained to their own lattices, but for r²SCAN+rVV10, which is on r²SCAN's. The other functionals had the starting moments of r²SCAN's magnetic states, and tried no others. Bader's charges are from critic2. Neighbours are listed out to 3.28 Å, or to 1.22 times the nearest one's distance if that is more, and gaps are those on the k-mesh. There is no spin–orbit coupling, zero-point motion or temperature.", "known_errors": "Values of this sort haven't been checked against measurements. In a few tests, a finer k-mesh, a thicker slab or single points in a second code, our DFT code, moved a guest's change in the relaxed work by about 0.01 eV, or under 1% of its cell's work. A harder search of 9 random cases moved none by over 0.01 eV. Those forms are included, but a face, or a guest on a site, may have a lower one too. The changes in the rigid work and the traction depend far more on the guest's form, and on how it lies to the cut: with N in AlN, two equally low forms give the first as 0.0 and −1.0 eV. ", "doubts": ["Some of these results are doubtful; see the notes after them."], "change_in_the_relaxed_work_eV_per_guest": {"r2SCAN": -3.2, "PBEsol": -3.51, "RPBE": -3.21, "r2SCAN+rVV10": -3.25}, "agreement_on_that_change": "The methods agree on the sign. They span 0.31 eV, or 9% of their mean size.", "change_in_the_relaxed_work_percent": {"r2SCAN": -45.1, "PBEsol": -46.3, "RPBE": -54.8, "r2SCAN+rVV10": -39.1}, "change_in_the_rigid_work_eV_per_guest": {"r2SCAN": -2.41, "PBEsol": -2.53, "RPBE": -2.38, "r2SCAN+rVV10": -2.45}, "change_in_the_peak_traction_percent": {"r2SCAN": -23.1, "PBEsol": -23.0, "RPBE": -27.7, "r2SCAN+rVV10": -21.5}, "agreement_on_the_traction's_change": "The methods agree on the sign. They span 6.2 percentage points, or 26% of their mean size.", "relaxed_work_of_separation_J_per_m2": {"with_guests": {"r2SCAN": 2.49, "PBEsol": 2.63, "RPBE": 1.654, "r2SCAN+rVV10": 3.24}, "clean": {"r2SCAN": 4.54, "PBEsol": 4.91, "RPBE": 3.65, "r2SCAN+rVV10": 5.32}}, "peak_traction_GPa": {"with_guests": {"r2SCAN": 26.5, "PBEsol": 29.1, "RPBE": 21.5, "r2SCAN+rVV10": 29.1}, "clean": {"r2SCAN": 34.5, "PBEsol": 37.8, "RPBE": 29.8, "r2SCAN+rVV10": 37.1}}, "cut": {"bonds_broken_in_the_cell": "12 Rh–Rh of 2.69 Å", "outermost_atoms": "4 Rh on both faces", "gap_between_its_atomic_planes_ang": 2.19}, "perfect_crystal_r2SCAN": {"space_group": "Fm-3m (225)", "conventional_cell_to_which_the_indices_refer": {"a_ang": 3.8}, "atoms": [{"element": "Rh", "neighbours_ang": "12 Rh at 2.687", "bader_charge_e": 0.0}]}, "guest_in_the_crystal_r2SCAN": {"distance_from_the_cut's_middle_ang": 0.33, "neighbours_ang": "1 Rh at 1.893, 3 Rh at 1.905, 6 Rh at 3.107, 3 Rh at 3.186", "bader_charge_e": -0.87, "expansion_along_the_normal_ang": 0.37, "starts_on_the_coarser_mesh": [{"start": "one of the search's", "ended": "as the one given"}, {"start": "one of the search's", "energy_eV": 0.83, "distance_from_the_cut's_middle_ang": 0.0, "neighbours_ang": "6 Rh at 2.073"}, {"start": "a shake of the best", "energy_eV": 0.0}], "structure": {"cell_ang": [[5.374, 0.0, 0.0], [2.687, 4.654, 0.0], [-2.687, -1.551, 15.733]], "atoms_ang": ["Rh 1.330 0.775 1.154", "Rh 2.647 1.567 3.484", "Rh 4.017 2.332 5.641", "Rh 5.356 3.106 7.857", "Rh 6.704 3.883 10.047", "Rh 8.043 4.657 12.254", "Rh 9.391 5.561 14.433", "Rh 2.674 3.103 1.154", "Rh 4.017 3.878 3.375", "Rh 5.357 4.652 5.641", "Rh 6.704 5.430 7.841", "Rh 8.044 6.204 10.047", "Rh 9.391 6.981 12.200", "Rh 10.622 7.692 14.433", "Rh 4.017 0.776 1.487", "Rh 5.387 1.567 3.484", "Rh 6.704 2.327 5.687", "Rh 8.053 3.106 7.857", "Rh 9.391 3.878 10.060", "Rh 10.740 4.657 12.254", "Rh 12.079 5.430 14.603", "Rh 5.360 3.103 1.154", "Rh 6.704 3.848 3.484", "Rh 8.052 4.652 5.641", "Rh 9.391 5.424 7.857", "Rh 10.739 6.204 10.047", "Rh 12.079 6.976 12.254", "Rh 13.535 7.692 14.433", "O 1.330 -0.776 15.327"]}}, "guest_on_a_face_r2SCAN": {"face": "upper", "height_over_the_host's_outermost_atom_ang": 1.19, "neighbours_ang": "3 Rh at 1.986", "bader_charge_e": -0.79, "work_function_eV": {"upper_face": 5.71, "lower_face": 5.14}, "starts_on_the_coarser_mesh": [{"start": "one of the search's", "energy_eV": 0.07, "face": "upper", "height_over_the_host's_outermost_atom_ang": 1.17, "neighbours_ang": "3 Rh at 1.977"}, {"start": "one of the search's", "ended": "as the one given"}, {"start": "a shake of the best", "energy_eV": 0.0}], "structure": {"cell_ang": [[5.374, 0.0, 0.0], [2.687, 4.654, 0.0], [0.0, 0.0, 25.7]], "atoms_ang": ["Rh 1.342 0.775 6.300", "Rh 2.687 1.551 8.442", "Rh 4.031 2.327 10.626", "Rh 5.374 3.103 12.832", "Rh 6.716 3.877 15.037", "Rh 8.061 4.654 17.239", "Rh 9.369 5.409 19.448", "Rh 2.687 3.105 6.300", "Rh 4.032 3.878 8.447", "Rh 5.374 4.654 10.626", "Rh 6.718 5.430 12.832", "Rh 8.061 6.208 15.037", "Rh 9.404 6.982 17.201", "Rh 10.749 7.798 19.448", "Rh 4.032 0.775 6.300", "Rh 5.374 1.552 8.447", "Rh 6.718 2.327 10.626", "Rh 8.061 3.103 12.832", "Rh 9.407 3.877 15.037", "Rh 10.749 4.653 17.201", "Rh 12.128 5.409 19.448", "Rh 5.374 3.103 6.305", "Rh 6.717 3.878 8.447", "Rh 8.061 4.654 10.615", "Rh 9.405 5.430 12.832", "Rh 10.749 6.206 15.041", "Rh 12.093 6.982 17.201", "Rh 13.436 7.757 19.355", "O 2.687 1.551 20.633"]}}, "clean_slab_r2SCAN": {"work_function_eV": 5.12, "largest_move_from_the_crystal's_sites_ang": 0.05}, "rigid_opening_with_guests_r2SCAN": {"columns": ["opening_ang", "energy_J_per_m2", "traction_GPa", "largest_moment_muB"], "rows": ["0 | 0.0 | -0.14 | –", "0.25 | 0.384 | 24.5 | –", "0.38 | 0.719 | 26.5 | –", "0.45 | 0.903 | 26.2 | –", "0.65 | 1.397 | 22.8 | –", "0.9 | 1.898 | 17.2 | –", "1.4 | 2.501 | 8.19 | 0.6", "2.2 | 2.887 | 2.56 | 0.65", "apart | 3.051 | – | 0.66"]}, "rigid_opening_clean_r2SCAN": {"columns": ["opening_ang", "energy_J_per_m2", "traction_GPa"], "rows": ["0 | 0.0 | 0.17", "0.25 | 0.437 | 29.2", "0.45 | 1.093 | 34.5", "0.65 | 1.77 | 32.6", "0.9 | 2.513 | 26.8", "1.4 | 3.545 | 15.1", "2.2 | 4.276 | 4.88", "apart | 4.594 | –"]}, "notes_on_the_results": {"doubts": ["From either of two starts, a single point for PBEsol's value kept under half the moments of the state that it repeats, so it may be another magnetic state's.", "From either of two starts, a single point for RPBE's value kept under half the moments of the state that it repeats, so it may be another magnetic state's.", "r²SCAN gave the host's atoms at the faces moments of up to 0.66 μB, though the crystal isn't a magnet. It tends to overstate metals' magnetism."]}, "run_times": ["r²SCAN relaxation of the crystal, in VASP (1 atoms): 168 s on 16 vCPUs (AMD EPYC).", "a search of cuts and their faces on the learned potential PET-MAD (7 atoms): 60 s on 16 vCPUs (Intel Xeon).", "r²SCAN relaxation of a slab, in VASP (7 atoms): 399 s on 16 vCPUs (AMD EPYC).", "r²SCAN trial of moments, in VASP (7 atoms): 632 s on 16 vCPUs (AMD EPYC).", "r²SCAN relaxation of a slab, from a shake, in VASP (7 atoms): 745 s on 16 vCPUs (AMD EPYC).", "a search of faces in a wider cell on the learned potential PET-MAD (28 atoms): 215 s on 16 vCPUs (AMD EPYC).", "r²SCAN relaxation of a slab, in VASP, 3 runs (28 to 29 atoms): 482 to 2,179 s each on 32 vCPUs (AMD EPYC).", "r²SCAN trial of moments, in VASP (28 atoms): 1,344 s on 32 vCPUs (AMD EPYC).", "r²SCAN relaxation of a slab, from a shake, in VASP, 2 runs (28 to 29 atoms): 4,933 to 6,677 s each on 32 vCPUs (AMD EPYC).", "a search of a guest's sites on the learned potential PET-MAD (28 atoms): 73 s on 16 vCPUs (AMD EPYC).", "r²SCAN single point of the closed cell, in VASP, 3 runs (28 to 29 atoms): 384 to 965 s each on 32 vCPUs (AMD EPYC, Intel Xeon).", "r²SCAN single point of a slab, in VASP, 4 runs (28 to 29 atoms): 1,616 to 4,086 s each on 32 vCPUs (AMD EPYC, Intel Xeon).", "r²SCAN single point of a partly opened cut, in VASP, 13 runs (28 to 29 atoms): 842 to 6,291 s each on 32 vCPUs (AMD EPYC, Intel Xeon).", "PBEsol relaxation of the crystal, in VASP (1 atoms): 27 s on 16 vCPUs (AMD EPYC).", "PBEsol single point of the closed cell, in VASP, 2 runs (28 to 29 atoms): 501 to 529 s each on 32 vCPUs (AMD EPYC).", "PBEsol single point of a slab, in VASP, 5 runs (28 to 29 atoms): 475 to 3,295 s each on 32 vCPUs (AMD EPYC).", "PBEsol single point of a partly opened cut, in VASP, 2 runs (28 to 29 atoms): 564 to 683 s each on 32 vCPUs (AMD EPYC).", "RPBE relaxation of the crystal, in VASP (1 atoms): 35 s on 16 vCPUs (AMD EPYC).", "RPBE single point of the closed cell, in VASP, 2 runs (28 to 29 atoms): 401 to 590 s each on 32 vCPUs (AMD EPYC).", "RPBE single point of a slab, in VASP, 5 runs (28 to 29 atoms): 594 to 4,022 s each on 32 vCPUs (AMD EPYC, Intel Xeon).", "RPBE single point of a partly opened cut, in VASP, 2 runs (28 to 29 atoms): 667 to 758 s each on 32 vCPUs (AMD EPYC, Intel Xeon).", "r²SCAN+rVV10 single point of the closed cell, in VASP, 2 runs (28 to 29 atoms): 573 to 913 s each on 32 vCPUs (AMD EPYC, Intel Xeon).", "r²SCAN+rVV10 single point of a slab, in VASP, 4 runs (28 to 29 atoms): 882 to 3,413 s each on 32 vCPUs (AMD EPYC, Intel Xeon).", "r²SCAN+rVV10 single point of a partly opened cut, in VASP, 2 runs (28 to 29 atoms): 1,178 to 1,613 s each on 32 vCPUs (AMD EPYC).", "a search of a guest's sites under the faces on the learned potential PET-MAD (28 atoms): 33 s on 16 vCPUs (Intel Xeon).", "a search of a guest's sites in the crystal on the learned potential PET-MAD (28 atoms): 84 s on 16 vCPUs (Intel Xeon).", "r²SCAN relaxation of the crystal with its guest, in VASP, 2 runs (29 atoms): 1,333 to 1,892 s each on 32 vCPUs (AMD EPYC, Intel Xeon).", "r²SCAN relaxation of the crystal with its guest, from a shake, in VASP (29 atoms): 5,096 s on 32 vCPUs (AMD EPYC)."]}